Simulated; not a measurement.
{"formula": "Fr2PbS2", "space_group": "P2_1/c", "property": "orbital make-up of the electronic states", "method": {"name": "r²SCAN+rVV10, with Löwdin's projections of the states", "program": "our DFT code", "known_error": "In our tests on 61 crystals, our DFT code and VASP agreed within 0.05 eV on a centre and 1 point on a share nine times in ten, but another choice of orbitals often changes a share by 10 to 60% of itself, and typically moves a centre by 0.1 eV, or by 0.3 for an early metal's d and 0.7 for a metal's p."}, "notes": ["Our DFT code projects the states on free atoms' orbitals, made orthogonal by Löwdin's method, and our own script averages over energy, so counts and shares are approximate.", "A shell's centre is the mean energy of the middle 80% of its filled states, over all its element's atoms, and its marks are the means around their 10% and 90% points. Its count includes its share of the bonds, so a formally empty shell has one too.", "Energies are from the valence-band top, and states are counted down to −17 eV. A shell may have gaps between its marks, so its centre is a mean and needn't be a level. Weight in a distant band can pull a mark far out, and the centre too.", "The shares of the highest filled and the lowest empty state are means over any states that are degenerate with them. Those within 0.3 eV can differ, since a flatter band nearby can outweigh that state.", "The rest of the states lies in shells that aren't named, such as most elements' outer s, or in no orbital, as between the atoms. Most metals' empty p shells aren't projected on, so their neighbours' counts and shares take in part of that weight.", "These states are calculated without spin–orbit coupling, which would split Pb 6p.", "The remaining notes are on the crystal's structure and ground state.", "Nearly all the compounds of Fr from which the hull is built are copies of like elements' compounds, so a missing competing phase is likelier than usual.", "The gap in r²SCAN+rVV10 is typically 20 to 30% too narrow, by our tests.", "With spin–orbit coupling a gap in r²SCAN+rVV10 is usually too narrow, so it needn't be nearer the real one than the gap without."], "caution": "The crystal's structure or ground state is in some doubt; see the notes after the results.", "values": {"filled_shells": {"Pb 6s": {"electrons_per_atom": 1.8, "centre_eV": -7.21, "lower_mark_eV": -11.1, "upper_mark_eV": -2.4}, "Pb 6p": {"electrons_per_atom": 1.9, "centre_eV": null, "lower_mark_eV": null, "upper_mark_eV": -0.9}, "S 3p": {"electrons_per_atom": 5.0, "centre_eV": -1.35, "lower_mark_eV": -3.7, "upper_mark_eV": -0.5}}, "shares_within_0.3_eV_of_the_valence_band_top_percent": {"S 3p": 73, "Pb 6s": 11, "Pb 6p": 10, "the rest": 5}, "shares_within_0.3_eV_of_the_conduction_band_bottom_percent": {"Pb 6p": 51, "S 3p": 13, "Pb 6s": 3, "the rest": 34}, "shares_of_the_highest_filled_state_percent": {"S 3p": 71, "Pb 6s": 14, "Pb 6p": 9, "the rest": 5}, "shares_of_the_lowest_empty_state_percent": {"Pb 6p": 57, "S 3p": 10, "the rest": 33}}, "structure": {"cell": {"a": 10.15, "b": 8.858, "c": 9.152, "beta": 107.07}, "sites": [["Fr", "4e", 0.062, 0.2148, 0.0343], ["Fr", "4e", 0.3203, 0.6459, 0.9685], ["Pb", "4e", 0.358, 0.1197, 0.8756], ["S", "4e", 0.1413, 0.5498, 0.252], ["S", "4e", 0.4299, 0.4717, 0.6713]], "relaxed_in": "r²SCAN+rVV10", "starting_structure": "a guess, made by putting other elements into another crystal's structure, with its cell estimated from like compounds, by learned potentials and a fit to DFT's volumes"}, "ground_state": {"method": "r²SCAN+rVV10", "program": "our DFT code", "energy_above_hull_meV_per_atom": 0, "magnetic_order": "none"}, "notes_on_the_results": {"notes": ["Part of Pb 6p lies far down, among the s bands, which pull its lower mark down to −11.2 eV, and can pull its centre too, which comes out at −3.25 eV, so neither is given as a value.", "The remaining notes are on the crystal's structure and ground state.", "The crystal's relaxation moved far from the starting structure."]}, "run_times": {"this_property": ["Our DFT code, r²SCAN+rVV10 single point with density of states (20 atoms, 3×3×3 k-mesh, 294-point k-mesh for the density of states): 1.8 min on 16 vCPUs (Intel Xeon)."]}}